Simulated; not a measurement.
{"series": "Ordered monolayers: R = 1H,1H,2H,2H-perfluorodecyl; Si(111), with one OH on each top Si atom; 3.13 molecules per nm²", "what_changes": "the head", "about": "These values are gathered from the members' own records, and the series may have further members that aren't given here. A pair of members is compared in the methods that have both. The methods disagree on it if two put it in opposite orders, each by more than any stated margin, and it's otherwise too close to tell if one is within that margin. Signs are counted likewise. A percentage is null where the mean size is within the margin. Agreement between methods doesn't show that they're right.", "quantities": [{"quantity": "the energy of the equation, per molecule, in eV", "methods_and_checks": ["Plane-wave PAW DFT in VASP 6.6.1, at 0 K with no vibrations. rev-vdW-DF2 relaxed the structures, and r²SCAN+rVV10, optB88-vdW and BEEF-vdW are single points on those. These calculations missed our marks against measured monolayers, as their changes of work function are off by 69 to 87%, mostly too negative, and their energies are unchecked. A second, harder search of 55 random layers found a packing over 0.1 eV lower for 3 of them, by up to 0.3 eV (16%). It moved their changes of work function, which depend strongly on the packing, by about 0.14 eV (12%) on average, and by up to 1.6 eV."], "members": [{"member": "O–H* + R–Si(OH)₃ → O–Si(OH)₂R* + H₂O", "rev-vdW-DF2": -1.67, "r²SCAN+rVV10": -1.81, "optB88-vdW": -2.2, "BEEF-vdW": -1.49}, {"member": "O–H* + R–SiMe₂(NMe₂) → O–SiMe₂R* + HNMe₂", "note": "This layer is overcrowded: in rev-vdW-DF2 that of 2.61 per nm², at -1.37 eV a molecule, is lower even per area.", "rev-vdW-DF2": -1.0, "r²SCAN+rVV10": -1.18, "optB88-vdW": -1.56, "BEEF-vdW": -0.93}], "agreement": {"margin": 0.1, "all methods": {"on_each_member's_sign": {"agree": 2, "disagree": 0}, "on_each_pair's_order": {"agree": 1, "disagree": 0}}, "r²SCAN+rVV10 against rev-vdW-DF2": {"on_each_member's_sign": {"agree": 2, "disagree": 0}, "on_each_pair's_order": {"agree": 1, "disagree": 0}, "mean_difference": -0.16, "mean_absolute_difference_as_percent_of_the_mean_size": 12.0, "mean_absolute_difference_in_changes_between_members_as_percent_of_their_mean_size": 6.0}, "optB88-vdW against rev-vdW-DF2": {"on_each_member's_sign": {"agree": 2, "disagree": 0}, "on_each_pair's_order": {"agree": 1, "disagree": 0}, "mean_difference": -0.545, "mean_absolute_difference_as_percent_of_the_mean_size": 40.8, "mean_absolute_difference_in_changes_between_members_as_percent_of_their_mean_size": 4.5}, "BEEF-vdW against rev-vdW-DF2": {"on_each_member's_sign": {"agree": 2, "disagree": 0}, "on_each_pair's_order": {"agree": 1, "disagree": 0}, "mean_difference": 0.125, "mean_absolute_difference_as_percent_of_the_mean_size": 9.4, "mean_absolute_difference_in_changes_between_members_as_percent_of_their_mean_size": 16.4}}}, {"quantity": "the change of work function, in eV", "methods_and_checks": ["Plane-wave PAW DFT in VASP 6.6.1, at 0 K with no vibrations. rev-vdW-DF2 relaxed the structures, and r²SCAN+rVV10, optB88-vdW and BEEF-vdW are single points on those. These calculations missed our marks against measured monolayers, as their changes of work function are off by 69 to 87%, mostly too negative, and their energies are unchecked. A second, harder search of 55 random layers found a packing over 0.1 eV lower for 3 of them, by up to 0.3 eV (16%). It moved their changes of work function, which depend strongly on the packing, by about 0.14 eV (12%) on average, and by up to 1.6 eV."], "members": [{"member": "O–H* + R–Si(OH)₃ → O–Si(OH)₂R* + H₂O", "rev-vdW-DF2": 0.92, "r²SCAN+rVV10": 0.97, "optB88-vdW": 0.92, "BEEF-vdW": 0.91}, {"member": "O–H* + R–SiMe₂(NMe₂) → O–SiMe₂R* + HNMe₂", "note": "This layer is overcrowded: in rev-vdW-DF2 that of 2.61 per nm², at -1.37 eV a molecule, is lower even per area.", "rev-vdW-DF2": 0.74, "r²SCAN+rVV10": 0.78, "optB88-vdW": 0.74, "BEEF-vdW": 0.72}], "agreement": {"margin": 0.3, "all methods": {"on_each_member's_sign": {"agree": 2, "disagree": 0}, "on_each_pair's_order": {"agree": 0, "disagree": 0, "too_close_to_tell": 1}}, "r²SCAN+rVV10 against rev-vdW-DF2": {"on_each_member's_sign": {"agree": 2, "disagree": 0}, "on_each_pair's_order": {"agree": 0, "disagree": 0, "too_close_to_tell": 1}, "mean_difference": 0.045, "mean_absolute_difference_as_percent_of_the_mean_size": 5.4, "mean_absolute_difference_in_changes_between_members_as_percent_of_their_mean_size": null}, "optB88-vdW against rev-vdW-DF2": {"on_each_member's_sign": {"agree": 2, "disagree": 0}, "on_each_pair's_order": {"agree": 0, "disagree": 0, "too_close_to_tell": 1}, "mean_difference": 0.0, "mean_absolute_difference_as_percent_of_the_mean_size": 0.0, "mean_absolute_difference_in_changes_between_members_as_percent_of_their_mean_size": null}, "BEEF-vdW against rev-vdW-DF2": {"on_each_member's_sign": {"agree": 2, "disagree": 0}, "on_each_pair's_order": {"agree": 0, "disagree": 0, "too_close_to_tell": 1}, "mean_difference": -0.015, "mean_absolute_difference_as_percent_of_the_mean_size": 1.8, "mean_absolute_difference_in_changes_between_members_as_percent_of_their_mean_size": null}}}]}